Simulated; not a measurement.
{"property": "nucleation of a metal on a surface: a small cluster, flat against heaped", "metal": "Fe", "atoms": 5, "substrate": "monolayer WS₂", "series": ["Fe clusters on monolayer WS₂, by the number of atoms", "Clusters of 5 atoms on monolayer WS₂, by the metal", "Clusters of 5 Fe atoms, by the substrate"], "slab": "It's one free-standing layer. Its cell has 48 atoms.", "method": "Plane-wave PAW DFT, with a dipole correction, a 2×2 k-mesh and 0.03 eV of Gaussian smearing, from which the energies are extrapolated to none. r²SCAN+rVV10 (cutoff 510 eV) chose the structures. PBEsol (420 eV) and rev-vdW-DF2 (420 eV) relaxed those again wherever they give a value, with no wider search. Each of these has its own lattice constant. In the DFT code each final energy had a search for lower electronic states with collinear spins, which doesn't try every magnetic order. There is no spin–orbit, zero-point or thermal term, and no vibrations were calculated. The free atom is in each method's lowest state, which needn't be the real atom's.", "search": "The learned potentials PET-MAD-S v1.6.0 and PET-OMat-S v1.0.0 (with D3) and a third one relaxed 470 random, grown and altered starts, and any that split or came within 4.3 Å of its periodic image was dropped. r²SCAN+rVV10 at 450 eV on a 1×1 k-mesh shifted off Γ began to relax 22 of their low structures, and went on with 7, of which 4 had the full settings. A potential also chose some of the relaxations' steps, but every structure here ends on DFT's own forces (at most 0.06 eV/Å, or 0.08 in the other relaxed methods).", "definitions": "A cluster is heaped if an atom sits on top of others, or stands over 1.2 Å above one and clearly further from the slab, so an upright one counts. Any other is called flat, and can be tilted, puckered or even three-dimensional. Either may be a saddle. One under which a bond of the slab has parted counts apart, as reacted. Reactions, alloying and defects weren't searched for. But for their difference, the energies are of the lower of flat and heaped, and a positive binding is a gain.", "known_errors": "This method missed our own marks against measurements. In r²SCAN+rVV10, dimers' binding on metals had a median error of 47% (0.09 eV; always guessing the measured median gives 34%), too strong in 6 of 14, with the right sign in 10 of 11 changes over 0.1 eV. Lone atoms' binding, nearly all on metals, had a median error of 26% (0.53 eV; always guessing the measured median gives 15%), too strong in 21 of 26, with the right sign in 48 of 62 changes over 0.1 eV. Whether the flat cluster of six is the lower gave the observed wetting in 50 of 59 pairs, and wrongly said 'wets' in 9 and 'does not wet' in 0, while guessing that metals alone are wetted gets 50. No nitride, silica or passivated face was among these. A search of twice the effort from another seed, on 25 random pairs of this sort, ended over 0.1 eV lower for 8 of 129 structures and as much higher for 1 (by at most 1.2 eV, or 11% of that one's binding against free atoms). It found 6 forms that the first hadn't, and missed 3. With a denser mesh (and a metal one layer thicker) or a wider sheet, the binding per atom of 12 clusters of four against free atoms moved by at most 0.09 eV (2%). Heaped less flat moved by at most 0.11 eV (10% of its mean size), but for one case whose new search missed the lowest heap, by 2.0 eV.", "doubts": ["Some of these results are doubtful; see the notes after them."], "note": "Its flat form's atoms differ in height by 0.8 Å, so that form isn't a level layer.", "energies_eV": {"heaped less flat, for the whole cluster (positive if flat is lower)": {"r²SCAN+rVV10": -0.92, "PBEsol": -0.79, "rev-vdW-DF2": -0.98}, "binding per atom, against lone adatoms": {"r²SCAN+rVV10": 1.02, "PBEsol": 0.89, "rev-vdW-DF2": 1.0}, "binding of the last atom, against a lone adatom": {"r²SCAN+rVV10": 1.55, "PBEsol": 1.01, "rev-vdW-DF2": 1.36}, "energy per atom over the bulk metal": {"r²SCAN+rVV10": 2.22, "PBEsol": 2.2, "rev-vdW-DF2": 2.08}, "binding per atom, against free atoms": {"r²SCAN+rVV10": 2.67, "PBEsol": 3.46, "rev-vdW-DF2": 2.95}, "binding against two clusters, of 3 and 2 atoms": {"r²SCAN+rVV10": 2.88, "PBEsol": 2.08, "rev-vdW-DF2": 2.57}}, "agreement_on_the_sign": {"heaped less flat, for the whole cluster (positive if flat is lower)": "all 3 methods agree", "binding per atom, against lone adatoms": "all 3 methods agree"}, "structures_in_r²SCAN+rVV10": {"surface_cell_ang": [[12.68, 0.0], [6.34, 10.98]], "flat": {"shape": "three-dimensional", "raised_atoms": 0, "distances_between_neighbours_ang": [2.33, 2.35, 2.39, 2.41, 2.43, 2.52, 2.61], "each_atom's_nearest_in_the_slab_ang": ["S 2.23, S 2.31, S 2.52", "S 2.29", "S 2.22, S 2.32, S 2.51", "S 2.34", "S 2.50"], "heights_over_the_clean_slab's_highest_atom_but_H_ang": [1.43, 2.17, 1.41, 2.27, 2.22], "largest_move_of_a_slab_atom_but_H_ang": 0.14, "bader_charge_e": 1.51, "atoms'_Hirshfeld_moments_muB": [3.0, 3.2, 2.8, 3.4, 3.5], "moment_of_the_cell_muB": 16.0, "highest_filled_and_lowest_empty_level_on_the_mesh_from_the_vacuum_eV": [-4.23, -3.84], "binding_within_the_cluster_lifted_off_and_frozen_eV": 8.91, "binding_of_that_frozen_cluster_to_the_slab_eV": 3.51, "distance_to_its_periodic_image_ang": 8.6, "atoms_from_its_middle_ang": ["Fe 1.84 -1.77 -0.47", "Fe -0.35 -0.77 0.27", "Fe -2.51 0.48 -0.49", "Fe -0.57 1.57 0.37", "Fe 1.60 0.49 0.32"], "nearest_slab_atoms_ang": ["S -2.78 -1.21 -1.90", "S 0.27 -1.10 -1.91", "S 3.58 -1.12 -1.83", "S -1.10 1.65 -1.91", "S 1.97 1.56 -1.91", "S -4.32 1.56 -1.85", "S 1.97 -3.88 -1.84", "W 1.97 -2.04 -3.45", "W -2.76 0.66 -3.48"]}, "heaped": {"shape": "three-dimensional", "raised_atoms": 1, "distances_between_neighbours_ang": [2.3, 2.32, 2.32, 2.37, 2.37, 2.38, 2.38, 2.39, 2.76], "each_atom's_nearest_in_the_slab_ang": ["S 2.57", "S 3.97", "S 2.27", "S 2.31, S 2.31, S 2.35", "S 2.27"], "heights_over_the_clean_slab's_highest_atom_but_H_ang": [2.4, 3.61, 2.26, 1.36, 2.26], "largest_move_of_a_slab_atom_but_H_ang": 0.1, "bader_charge_e": 1.06, "atoms'_Hirshfeld_moments_muB": [3.4, 3.3, 3.3, 2.6, 3.3], "moment_of_the_cell_muB": 16.0, "highest_filled_and_lowest_empty_level_on_the_mesh_from_the_vacuum_eV": [-4.05, -3.56], "binding_within_the_cluster_lifted_off_and_frozen_eV": 10.75, "binding_of_that_frozen_cluster_to_the_slab_eV": 2.6, "distance_to_its_periodic_image_ang": 9.0, "atoms_from_its_middle_ang": ["Fe 1.28 -0.74 0.02", "Fe -0.51 0.29 1.23", "Fe -0.84 -1.65 -0.12", "Fe -0.93 0.54 -1.02", "Fe 1.00 1.56 -0.12"], "nearest_slab_atoms_ang": ["S 0.65 1.56 -2.36", "S -1.03 -1.34 -2.36", "S -2.62 1.51 -2.33", "S 2.13 -1.23 -2.35", "W -1.02 0.59 -3.92"]}}, "lone_adatom": {"binding_against_the_free_atom_eV": {"r²SCAN+rVV10": 1.65, "PBEsol": 2.57, "rev-vdW-DF2": 1.95}, "in_r²SCAN+rVV10": {"each_atom's_nearest_in_the_slab_ang": ["S 2.14, S 2.14, S 2.14"], "heights_over_the_clean_slab's_highest_atom_but_H_ang": [1.01], "largest_move_of_a_slab_atom_but_H_ang": 0.14, "bader_charge_e": 0.66, "atoms'_Hirshfeld_moments_muB": [2.3], "moment_of_the_cell_muB": 2.0, "highest_filled_and_lowest_empty_level_on_the_mesh_from_the_vacuum_eV": [-4.63, -3.61]}}, "free_atom's_unpaired_electrons": {"r²SCAN+rVV10": 4.0, "PBEsol": 4.0, "rev-vdW-DF2": 4.0, "HSE06+D3(BJ)": 4.0}, "bulk_metal_cohesive_energy_eV": {"r²SCAN+rVV10": 4.88, "PBEsol": 5.66, "rev-vdW-DF2": 5.03}, "clean_slab_in_r²SCAN+rVV10": {"band_edges_from_the_vacuum_on_a_3x3_mesh_through_Gamma_eV": [-5.95, -3.98]}, "other_runs": "Those of the lone adatom, the clean slab and the other references are in this pair's record of two atoms, and each smaller cluster's in its own.", "notes_on_the_results": {"doubts": ["With 2 and 3 Fe a reacted structure lies lower in r²SCAN+rVV10, so the intact ones that the energies use are only metastable."]}, "run_times": ["relaxations with a learned potential, and not DFT, 5 runs (53 atoms): 1 to 15 s each on one shared H100.", "search for a cluster's structures on the learned potential PET-MAD-S v1.6.0 (53 atoms): 184 s on 8 vCPUs (Intel Xeon).", "search for a cluster's structures on the learned potential PET-OMat-S v1.0.0 (53 atoms): 209 s on 8 vCPUs (Intel Xeon).", "r²SCAN+rVV10 points of a first look at a cluster, in the DFT code, 9 runs (53 atoms): 91 to 356 s each on 8 vCPUs (AMD EPYC, AMD EPYC 9755, Intel Xeon).", "r²SCAN+rVV10 points of a first look at a cluster (first steps chosen on PET-MAD-S v1.6.0, corrected to them), in the DFT code, 8 runs (53 atoms): 101 to 308 s each on 8 vCPUs (AMD EPYC, AMD EPYC 9755, Intel Xeon).", "r²SCAN+rVV10 points of a first look at a cluster (first steps chosen on PET-OMat-S v1.0.0, corrected to them), in the DFT code, 5 runs (53 atoms): 110 to 618 s each on 8 vCPUs (AMD EPYC, AMD EPYC 9755, Intel Xeon).", "r²SCAN+rVV10 points that relax a cluster, in the DFT code, 2 runs (53 atoms): 114 to 2,226 s each on 8 vCPUs (AMD EPYC, Intel Xeon).", "r²SCAN+rVV10 points that relax a cluster (first steps chosen on PET-OMat-S v1.0.0, corrected to them), in the DFT code, 4 runs (53 atoms): 46 to 241 s each on 8 vCPUs (AMD EPYC, Intel Xeon).", "r²SCAN+rVV10 points that relax a cluster (first steps chosen on PET-MAD-S v1.6.0, corrected to them), in the DFT code (53 atoms): 269 s on 8 vCPUs (AMD EPYC).", "r²SCAN+rVV10 points that relax a cluster, with the search for lower states (first steps chosen on PET-OMat-S v1.0.0, corrected to them), in the DFT code, 3 runs (53 atoms): 736 to 1,166 s each on 16 vCPUs (AMD EPYC).", "r²SCAN+rVV10 points that relax a cluster, with the search for lower states, in the DFT code (53 atoms): 1,440 s on 16 vCPUs (Intel Xeon).", "PBEsol points that relax a cluster, with the search for lower states (first steps chosen on PET-OMat-S v1.0.0, corrected to them), in the DFT code (53 atoms): 366 s on 16 vCPUs (AMD EPYC).", "rev-vdW-DF2 points that relax a cluster, with the search for lower states (first steps chosen on PET-OMat-S v1.0.0, corrected to them), in the DFT code (53 atoms): 366 s on 16 vCPUs (AMD EPYC).", "r²SCAN+rVV10 single points of a cluster lifted off its slab, with the search for lower states, in the DFT code, 2 runs (5 atoms): 640 to 656 s each on 8 vCPUs (AMD EPYC, Intel Xeon).", "PBEsol points that relax a cluster, with the search for lower states, in the DFT code (53 atoms): 311 s on 16 vCPUs (AMD EPYC).", "rev-vdW-DF2 points that relax a cluster, with the search for lower states, in the DFT code, 2 runs (53 atoms): 1,125 to 1,273 s each on 16 vCPUs (Intel Xeon)."]}